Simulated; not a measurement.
{"material": "P3₁21 BaZnO₂(10-10) on P3m1 CuScS₂(11-20)", "family": "junctions of semiconductors and insulators", "design": {"substrate": "CuScS2", "film": "BaZnO2", "fit": 1}, "method": "One abrupt interface between two stoichiometric slabs in vacuum, at 0 K, with the film strained to the substrate. Indices are on the axes of each space group's standard setting. Each crystal was relaxed beforehand in r²SCAN+rVV10 in VASP. The learned potential PET-MAD ranked its faces and endings, and with D3 chose the arrangement, and but for magnetic metals and some other magnets set the film's thinning and inner displacements and each slab's far face, which DFT holds as they are. r²SCAN+rVV10 in our DFT code (PAW, 480 eV, dipole correction) relaxed up to 6 Å on each side of the interface, and the same atoms of each slab alone, for up to three pairs of endings. The values are those of the pair with the highest work of separation less the cost of its two cuts, which is the potential's less what the bare slabs gain in DFT. Band edges are those of the unstrained bulk crystals in HSE06, plus any spin–orbit shift from r²SCAN in VASP, lined up by the atoms' potentials in each slab's middle, and followed to the interface along any field there.", "check_against_measurements": {"summary": "The valence offsets were compared with published measurements on 103 pairs, whatever face was measured, and the conduction offsets on 40, many of them derived from measured gaps. They were 0.91 and 0.93 eV off (root mean square). Half of the valence offsets were within 0.38 eV, but 19 missed by over 1 eV, and the worst by 3.9 eV. Sorted afterwards, those with a face that is said to be made neutral by a partly filled plane, or with a warning of a field, did no better than predicting no change, and those with a gap of over 6 eV were about 1.2 eV off. The work and the dipole are unchecked. About a fifth of the library was added after this comparison: most of its magnets, ordered alloys and semimetals, every crystal of over 24 atoms, and those with Pr, Nd or a noble gas.", "properties": {"valence offset": {"bar": "missed, with a mean error in a change of 0.92 eV, against a bar of 0.35 and 1.76 for predicting no change", "least_change_taken_as_resolved": "0.95 eV"}, "conduction offset": {"bar": "missed, with a mean error in a change of 0.70 eV, against a bar of 0.35 and 1.42 for predicting no change", "least_change_taken_as_resolved": "0.95 eV"}}}, "warnings": ["Nothing tests whether the two crystals would react, or whether this interface could be grown. Other faces, endings or oxygen contents can give very different values."], "caution": "Some of these results are doubtful; see the notes after them.", "substrate": {"formula": "CuScS2", "space_group": "P3m1", "lattice_lengths_A": [3.725, 3.725, 5.982], "face": "(11-20)", "cells_in_the_ending": 1, "outer_planes_before_relaxing": "CuScS₂, CuScS₂ at 1.9 Å", "hse06_gap_eV": 1.85, "r2scan_rvv10_gap_without_spin_orbit_coupling_eV": 1.05, "spin_orbit_coupling_included": true, "bare_ionisation_energy_eV": 5.45, "bare_electron_affinity_eV": 3.6}, "film": {"formula": "BaZnO2", "space_group": "P3_121", "lattice_lengths_A": [5.863, 5.863, 6.701], "face": "(10-10)", "cells_in_the_ending": 1, "outer_planes_before_relaxing": "ZnO, ZnO at 0.8 Å, BaO at 1.3 Å, O at 2.3 Å", "note": "The lattice lengths are the unstrained crystal's, and the bare levels the strained film's.", "hse06_gap_eV": 3.98, "r2scan_rvv10_gap_without_spin_orbit_coupling_eV": 2.82, "spin_orbit_coupling_included": true, "bare_ionisation_energy_eV": 6.23, "bare_electron_affinity_eV": 2.25}, "fit": "1 cell of BaZnO₂(10-10) on 1 of CuScS₂(11-20), with [1-210] along [0001], in 38.6 Å² and 96 atoms; the film is strained by +2.0% and −3.7% in the plane and +0.9% along its normal", "values": {"valence_offset_eV": -1.57, "conduction_offset_eV": 0.56, "work_of_separation_J_per_m2": 2.15, "shortest_distance_across_A": 1.91, "interface_dipole_eV": -0.8, "alignment": "straddling (type I), with the lower conduction edge in CuScS₂ and the higher valence edge in CuScS₂"}, "standard_errors": {}, "definitions": {"valence_offset_eV": "The film's valence edge less the substrate's.", "conduction_offset_eV": "The film's conduction edge less the substrate's.", "work_of_separation_J_per_m2": "The energy to part the interface into two relaxed slabs, with the film still strained.", "shortest_distance_across_A": "The shortest distance between an atom of the substrate and one of the film.", "interface_dipole_eV": "How far joining raises the film's levels against the substrate's, from where a common vacuum level puts them."}, "search": ["the learned potential PET-MAD, with D3's dispersion, relaxed 96 placings of 3 pairs of endings, and has a work of separation of 2.21 J/m² for this one", "CuScS₂ ends, before relaxing and in one cell of its face, in CuScS₂, CuScS₂ at 1.9 Å", "BaZnO₂ ends, before relaxing and in one cell of its face, in ZnO, ZnO at 0.8 Å, BaO at 1.3 Å, O at 2.3 Å", "BaZnO₂ is chiral, and the search may have laid it in either hand"], "other_endings": ["in the same DFT with BaZnO₂ ending in O, BaZn at 0.6 Å, O at 1.3 Å, BaO at 2.3 Å, which ranks 0.41 J/m² behind: valence offset −0.93 eV, conduction offset +1.20 eV, dipole −1.08 eV and work of separation 1.79 J/m² (its joined cell's furthest atom, of Cu, moved 0.84 Å)", "in the same DFT with BaZnO₂ ending in BaO, O at 1.1 Å, BaZn at 1.8 Å, O at 2.4 Å, which ranks 0.55 J/m² behind: valence offset −1.24 eV, conduction offset +0.89 eV, dipole −2.59 eV and work of separation 1.59 J/m² (its joined cell's furthest atom, of Cu, moved 0.87 Å)"], "bonding": "shortest distance across 1.91 Å (O–Sc, the film's atom first); contacts within 1.17 times their covalent radii and 0.7 Å of both atoms' shortest: O–Sc 5.2 per nm² at 1.91–2.06 Å, Zn–S 7.8 per nm² at 2.32–2.60 Å, Ba–Cu 2.6 per nm² at 3.62 Å", "structure": {"cell_A": [[5.982, 0.0, 0.0], [0.0, 6.451, 0.0], [0.0, 0.0, 56.0]], "symbols": "Cu Sc S S Cu Sc S S Cu Sc S S Cu Sc S S Cu Sc S S Cu Sc S S Cu Sc S S Cu Sc S S Cu Sc S S Cu Sc S S Cu Sc S S Cu Sc S S Ba O O Ba Zn O O Ba Zn O O Zn Ba O O Ba Zn O O Ba Zn O O Zn Ba O O Ba Zn O O Ba Zn O O Zn Ba O O Ba Zn O O Ba Zn O O Zn", "substrate_atoms": 48, "positions_from_the_learned_potential_A": [[0.23, 3.69, 7.73], [3.54, 1.04, 7.52], [2.24, 3.06, 7.07], [4.95, 5.47, 7.14], [5.87, 6.39, 9.02], [3.5, 4.26, 8.9], [2.14, 6.4, 9.16], [5.12, 2.17, 9.07], [5.95, 3.25, 10.96], [3.54, 1.07, 11.0], [2.21, 3.23, 10.92], [5.05, 5.38, 10.95], [5.91, 0.0, 12.8], [3.53, 4.3, 12.8], [2.18, 0.0, 12.8], [5.08, 2.15, 12.8], [5.91, 3.23, 14.66], [3.53, 1.08, 14.66], [2.18, 3.23, 14.66], [5.08, 5.38, 14.66], [5.91, 0.0, 16.52], [3.53, 4.3, 16.52], [2.18, 0.0, 16.52], [5.08, 2.15, 16.52], [5.91, 3.23, 18.38], [3.53, 1.08, 18.38], [2.18, 3.23, 18.38], [5.08, 5.38, 18.38], [5.91, 0.0, 20.25], [3.53, 4.3, 20.25], [2.18, 0.0, 20.25], [5.08, 2.15, 20.25], [5.91, 3.23, 22.11], [3.53, 1.08, 22.11], [2.18, 3.23, 22.11], [5.08, 5.38, 22.11], [5.9, 6.44, 24.01], [3.52, 4.3, 24.0], [2.17, 6.44, 23.93], [5.07, 2.16, 23.97], [5.94, 3.18, 25.83], [3.51, 1.04, 25.76], [2.2, 3.19, 25.9], [5.03, 5.33, 25.83], [0.16, 0.52, 26.82], [3.25, 4.15, 28.12], [2.15, 6.38, 27.57], [5.08, 2.18, 27.87], [3.8, 2.45, 48.93], [0.14, 2.77, 48.46], [2.65, 0.45, 47.97], [0.93, 4.96, 47.32], [1.26, 1.72, 47.35], [2.71, 3.14, 46.73], [0.45, 0.94, 45.78], [3.77, 0.64, 45.57], [3.56, 3.87, 45.17], [5.3, 4.66, 45.18], [2.29, 5.22, 44.36], [0.54, 6.02, 44.35], [0.79, 2.8, 43.93], [3.43, 2.51, 43.7], [5.64, 0.35, 42.84], [3.85, 4.94, 42.2], [4.31, 1.71, 42.2], [5.64, 3.08, 41.56], [3.42, 0.93, 40.69], [0.79, 0.64, 40.46], [0.55, 3.86, 40.06], [2.3, 4.65, 40.05], [5.3, 5.23, 39.23], [3.54, 6.01, 39.22], [3.78, 2.79, 38.82], [0.43, 2.5, 38.58], [2.65, 0.35, 37.72], [0.85, 4.94, 37.08], [1.32, 1.71, 37.08], [2.65, 3.08, 36.44], [0.43, 0.93, 35.57], [3.78, 0.64, 35.34], [3.54, 3.86, 34.94], [5.29, 4.65, 34.93], [2.29, 5.21, 34.1], [0.55, 6.01, 34.1], [0.79, 2.81, 33.73], [3.44, 2.5, 33.49], [5.69, 0.3, 32.55], [3.73, 4.83, 31.82], [4.36, 1.68, 32.04], [5.64, 3.04, 31.29], [3.3, 0.76, 30.77], [0.89, 0.91, 30.32], [0.15, 3.91, 29.6], [2.04, 3.75, 29.53], [4.72, 5.14, 29.17], [3.9, 0.51, 29.0]], "relaxed_positions_A": [[0.23, 3.69, 7.73], [3.54, 1.04, 7.52], [2.24, 3.06, 7.07], [4.95, 5.47, 7.14], [5.87, 6.39, 9.02], [3.5, 4.26, 8.9], [2.14, 6.4, 9.16], [5.12, 2.17, 9.07], [5.95, 3.25, 10.96], [3.54, 1.07, 11.0], [2.21, 3.23, 10.92], [5.05, 5.38, 10.95], [5.91, 0.0, 12.8], [3.53, 4.3, 12.8], [2.18, 0.0, 12.8], [5.08, 2.15, 12.8], [5.91, 3.23, 14.66], [3.53, 1.08, 14.66], [2.18, 3.23, 14.66], [5.08, 5.38, 14.66], [5.91, 0.0, 16.52], [3.53, 4.3, 16.52], [2.18, 0.0, 16.52], [5.08, 2.15, 16.52], [5.91, 3.23, 18.38], [3.53, 1.08, 18.38], [2.18, 3.23, 18.38], [5.08, 5.38, 18.38], [5.91, 0.0, 20.25], [3.53, 4.3, 20.25], [2.18, 0.0, 20.25], [5.08, 2.15, 20.25], [5.91, 3.23, 22.11], [3.53, 1.08, 22.11], [2.18, 3.23, 22.11], [5.08, 5.38, 22.11], [5.9, 6.43, 24.03], [3.53, 4.29, 24.0], [2.17, 6.43, 23.93], [5.08, 2.15, 23.96], [5.95, 3.17, 25.83], [3.52, 1.04, 25.74], [2.21, 3.19, 25.9], [5.03, 5.32, 25.84], [0.15, 0.52, 26.82], [3.25, 4.17, 28.13], [2.15, 6.4, 27.57], [5.1, 2.21, 27.89], [3.8, 2.45, 48.93], [0.14, 2.77, 48.45], [2.65, 0.45, 47.97], [0.93, 4.96, 47.32], [1.26, 1.72, 47.35], [2.71, 3.14, 46.72], [0.44, 0.94, 45.78], [3.76, 0.64, 45.57], [3.56, 3.87, 45.17], [5.3, 4.66, 45.18], [2.29, 5.22, 44.36], [0.54, 6.02, 44.35], [0.79, 2.8, 43.93], [3.43, 2.51, 43.69], [5.64, 0.35, 42.83], [3.84, 4.94, 42.2], [4.3, 1.71, 42.2], [5.64, 3.08, 41.56], [3.42, 0.93, 40.69], [0.79, 0.64, 40.46], [0.55, 3.86, 40.05], [2.3, 4.65, 40.05], [5.29, 5.23, 39.22], [3.54, 6.01, 39.22], [3.78, 2.79, 38.82], [0.43, 2.5, 38.58], [2.65, 0.35, 37.71], [0.85, 4.94, 37.08], [1.31, 1.71, 37.08], [2.65, 3.08, 36.44], [0.42, 0.93, 35.57], [3.78, 0.64, 35.34], [3.54, 3.86, 34.93], [5.29, 4.65, 34.92], [2.29, 5.21, 34.1], [0.55, 6.01, 34.1], [0.79, 2.81, 33.73], [3.42, 2.49, 33.49], [5.67, 0.3, 32.56], [3.75, 4.85, 31.83], [4.34, 1.7, 32.03], [5.65, 3.04, 31.3], [3.3, 0.77, 30.75], [0.89, 0.88, 30.35], [0.13, 3.89, 29.6], [2.03, 3.79, 29.54], [4.72, 5.15, 29.18], [3.9, 0.52, 28.98]], "largest_force_eV_per_A": 0.028}, "notes_on_the_results": {"known_limit": "The crystals have begun to react or mix, which the values include, where atoms have lost at least half of their shortest bonds to their own crystal and are bonded to the other: 1 O of BaZnO₂ (from Zn to Sc)."}, "run_times": ["structure search with the learned potential PET-MAD and D3 (96 atoms): 212 s on 16 vCPUs (Intel Xeon).", "r²SCAN+rVV10 potentials and edges of a bulk crystal in our DFT code, 2 runs (4 to 12 atoms): 6 to 10 s each on 16 vCPUs (AMD EPYC, Intel Xeon).", "HSE06 band edges of a bulk crystal in our DFT code, 2 runs (4 to 12 atoms): 11 to 13 s each on 16 vCPUs (AMD EPYC, Intel Xeon).", "r²SCAN+rVV10 relaxation of a slab in our DFT code, 7 runs (48 to 96 atoms): 56 to 660 s each on 16 vCPUs (AMD EPYC, Intel Xeon).", "r²SCAN+rVV10 single point of a slab in our DFT code, 7 runs (48 to 96 atoms): 31 to 216 s each on 16 vCPUs (AMD EPYC, Intel Xeon)."]}